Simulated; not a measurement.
{"series": "Pairs of Y on a site of Zr with a defect on a site of Zr in monoclinic ZrO2, at the charge -3", "what_changes": "the partner", "about": "These values are gathered from the members' own records, and the series may have further members that aren't given here. A pair of members is compared in the methods that have both. The methods disagree on it if two put it in opposite orders, each by more than any stated margin, and it's otherwise too close to tell if one is within that margin. Signs are counted likewise. A percentage is null where the mean size is within the margin. Agreement between methods doesn't show that they're right.", "quantities": [{"quantity": "the relaxation volume with the Fermi level tied to the valence band's edge, in Å³", "methods_and_checks": ["Plane-wave PAW DFT, from supercells' stresses, with each method on its own lattice. Against measurements, and as a share of their mean size, HSE06 missed the volumes of 12 dopants in Si, Ge, GaAs and diamond by 20% on average, the pressure shifts of 16 levels in Si, Ge, GaAs and InP by 19%, and the traceless dipoles of 6 defects in Si and diamond by 26%, with every clear sign right. Most of those levels' shifts are largely the band's own. No other host was checked, and so no oxide or nitride."], "members": [{"member": "Ge on a site of Zr", "note": "In the search this pair lay above its separated parts at every Fermi level, so it isn't bound, and would last only while they can't move.", "HSE06": 15.5, "DD-r²SCAN": 19.7, "r²SCAN": 19.1}, {"member": "Mg on a site of Zr", "note": "In the search this pair lay above its separated parts at every Fermi level, so it isn't bound, and would last only while they can't move.", "HSE06": 7.7, "DD-r²SCAN": 10.6, "r²SCAN": 10.3}], "agreement": {"margin": 0.7, "all methods": {"on_each_member's_sign": {"agree": 2, "disagree": 0}, "on_each_pair's_order": {"agree": 1, "disagree": 0}}, "DD-r²SCAN against HSE06": {"on_each_member's_sign": {"agree": 2, "disagree": 0}, "on_each_pair's_order": {"agree": 1, "disagree": 0}, "mean_difference": 3.55, "mean_absolute_difference_as_percent_of_the_mean_size": 30.6, "mean_absolute_difference_in_changes_between_members_as_percent_of_their_mean_size": 16.7}, "r²SCAN against HSE06": {"on_each_member's_sign": {"agree": 2, "disagree": 0}, "on_each_pair's_order": {"agree": 1, "disagree": 0}, "mean_difference": 3.1, "mean_absolute_difference_as_percent_of_the_mean_size": 26.7, "mean_absolute_difference_in_changes_between_members_as_percent_of_their_mean_size": 12.8}}}]}